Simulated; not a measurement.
{"formula": "Rb2Cd3O4", "space_group": "C2/c", "property": "Bader charges", "method": {"name": "r²SCAN, with Bader's analysis of the density", "program": "our DFT code", "known_error": "In our tests on over 100 crystals, our DFT code's and VASP's mean charges of an element differed by 0.01 e in the median, and by about 0.3 e at most, in perchlorates, where our DFT code's match a calculation with all the electrons."}, "notes": ["A Bader charge is not an oxidation state: in a salt it's usually smaller, and in an alloy it also counts how the atoms share the space.", "Our own script averages the atoms' charges, and gives any maximum of the density on a bond between two like atoms of a non-metal or metalloid to those atoms.", "The remaining notes are on the crystal's structure and ground state.", "The gap of an oxide of Zn, Cd, In or tetravalent Sn in r²SCAN is often half the real one."], "values": {"mean_charges_e": {"Rb": 0.83, "Cd": 1.12, "O": -1.26}, "mean_basin_volumes_Å3": {"Rb": 25.7, "Cd": 17.6, "O": 16.3}}, "structure": {"cell": {"a": 15.849, "b": 6.902, "c": 6.406, "beta": 104.84}, "sites": [["Rb", "8f", 0.1175, 0.11, 0.4751], ["Cd", "4e", 0, 0.5264, 0.25], ["Cd", "8f", 0.1867, 0.3852, 0.0818], ["O", "8f", 0.0504, 0.3049, 0.0497], ["O", "8f", 0.2283, 0.3634, 0.7792]], "relaxed_in": "r²SCAN", "starting_structure": "a guess, made by putting other elements into another crystal's structure, and relaxing or resizing it with learned potentials"}, "ground_state": {"method": "r²SCAN", "program": "our DFT code", "energy_above_hull_meV_per_atom": 4, "magnetic_order": "none"}, "run_times": {"this_property": ["Our DFT code, r²SCAN single point with Bader charges (18 atoms, 120 k-points): 14 s on 16 vCPUs (Intel Xeon)."]}}